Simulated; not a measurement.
{"series": "Adsorption of the compounds SiX4 on bare monoclinic HfO₂(-111), beyond DFT", "what_changes": "the ligands", "about": "These values are gathered from the members' own records, and the series may have further members that aren't given here. A pair of members is compared in the methods that have both. The methods disagree on it if two put it in opposite orders, each by more than any stated margin, and it's otherwise too close to tell if one is within that margin. Signs are counted likewise. A percentage is null where the mean size is within the margin. Agreement between methods doesn't show that they're right.", "quantities": [{"quantity": "adsorption energy, in eV", "methods_and_checks": ["Plane-wave PAW DFT, with one adsorbate in a periodic slab's cell. A learned potential proposed the poses, r²SCAN+rVV10 relaxed the best, and the other functionals took its lowest structure, which they relaxed again on metals and left as it was elsewhere, so another form may be lower in them. Each value is for the lowest structure found in which the adsorbate stays whole, counted from the clean slab and the free adsorbate, and is negative for binding. A member that reacted in every start, or in effect in its lowest structure, is missing. Reactions weren't searched for and no barrier was calculated, so a member with no remark on a lower product may be only metastable too. Members can also differ in their cell, as each one's coverage shows, and unlike surfaces in their slab's thickness and in how fully they're ended. The methods beyond DFT are single points on r²SCAN+rVV10's structures. The RPA takes the whole slab and PBEsol's orbitals, and rSE adds renormalised single excitations. A CCSD(T)-corrected value is RPA+rSE's on the slab, or failing that r²SCAN+rVV10's, plus CCSD(T)'s difference from it on a capped cluster."], "members": [{"member": "SiH4", "note": "0.8 per nm²; Si bonded to the surface's O at 1.73 Å; the search also met a lower product of a reaction, at -0.92 eV in r²SCAN+rVV10; in r²SCAN+rVV10 its class is unchecked against measurements; in RPA+rSE its class is unchecked against measurements", "RPA+rSE": -0.72, "RPA": -0.53, "r²SCAN+rVV10": -0.8, "rev-vdW-DF2": -0.51, "RPBE-D3": -0.36, "HSE06-D3": -0.94, "ωB97M-V": -0.79}, {"member": "SiCl4", "note": "0.8 per nm²; Cl bonded to the surface's Hf at 2.66 Å; the search also met a lower product of a reaction, at -2.96 eV in r²SCAN+rVV10; in r²SCAN+rVV10 its class is unchecked against measurements; in RPA+rSE its class is unchecked against measurements", "RPA+rSE": -1.74, "RPA": -1.52, "r²SCAN+rVV10": -1.8, "rev-vdW-DF2": -1.46, "RPBE-D3": -1.17, "HSE06-D3": -2.06, "ωB97M-V": -1.92}], "agreement": {"margin": 0.05, "all methods": {"on_each_member's_sign": {"agree": 2, "disagree": 0}, "on_each_pair's_order": {"agree": 1, "disagree": 0}}, "RPA against RPA+rSE": {"on_each_member's_sign": {"agree": 2, "disagree": 0}, "on_each_pair's_order": {"agree": 1, "disagree": 0}, "mean_difference": 0.205, "mean_absolute_difference_as_percent_of_the_mean_size": 16.7, "mean_absolute_difference_in_changes_between_members_as_percent_of_their_mean_size": 2.9}, "r²SCAN+rVV10 against RPA+rSE": {"on_each_member's_sign": {"agree": 2, "disagree": 0}, "on_each_pair's_order": {"agree": 1, "disagree": 0}, "mean_difference": -0.07, "mean_absolute_difference_as_percent_of_the_mean_size": 5.7, "mean_absolute_difference_in_changes_between_members_as_percent_of_their_mean_size": 2.0}, "rev-vdW-DF2 against RPA+rSE": {"on_each_member's_sign": {"agree": 2, "disagree": 0}, "on_each_pair's_order": {"agree": 1, "disagree": 0}, "mean_difference": 0.245, "mean_absolute_difference_as_percent_of_the_mean_size": 19.9, "mean_absolute_difference_in_changes_between_members_as_percent_of_their_mean_size": 6.9}, "RPBE-D3 against RPA+rSE": {"on_each_member's_sign": {"agree": 2, "disagree": 0}, "on_each_pair's_order": {"agree": 1, "disagree": 0}, "mean_difference": 0.465, "mean_absolute_difference_as_percent_of_the_mean_size": 37.8, "mean_absolute_difference_in_changes_between_members_as_percent_of_their_mean_size": 20.6}, "HSE06-D3 against RPA+rSE": {"on_each_member's_sign": {"agree": 2, "disagree": 0}, "on_each_pair's_order": {"agree": 1, "disagree": 0}, "mean_difference": -0.27, "mean_absolute_difference_as_percent_of_the_mean_size": 22.0, "mean_absolute_difference_in_changes_between_members_as_percent_of_their_mean_size": 9.8}, "ωB97M-V against RPA+rSE": {"on_each_member's_sign": {"agree": 2, "disagree": 0}, "on_each_pair's_order": {"agree": 1, "disagree": 0}, "mean_difference": -0.125, "mean_absolute_difference_as_percent_of_the_mean_size": 10.2, "mean_absolute_difference_in_changes_between_members_as_percent_of_their_mean_size": 10.8}}}]}